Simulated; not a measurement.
{"reaction": "ZrF4 + SiH2 → Zr(SiH2F)F3", "what": "Insertion in the gas: SiH2 inserts into the Zr–F bond.", "about": "One reaction of two uncharged molecules in the gas. The first is a precursor for atomic layer or chemical vapour deposition, a fragment of one or the product of its earlier exchanges, and the other a co-reactant, etchant, by-product or radical that it may meet. Such reactions run where doses overlap, and are only analogues of those on a surface. The reaction was listed by rule, so the same pair may react faster in another way, and its molecules may never have been made. Each is taken as a monomer, though some, such as BH3 and many of Al's, dimerise. Formulas show which atoms are joined, and no multiple bonds.", "method": {"program": "PySCF 2.15.1, in Gaussian basis sets with density fitting. Elements beyond Kr have scalar-relativistic core potentials, and lighter ones no relativity.", "search": "The learned potential OrbMol-v2 searched each molecule's shapes, conformers and spins. It sought the path from random guesses with the bonds half made, and by drawing the free molecules together, and followed each saddle down on both sides. Isomers of one complex are taken to interconvert freely.", "structures": "The lowest few forms of each molecule and the lowest path's saddles were relaxed in ωB97X-D3(BJ), in def2-TZVP with def2-SVP on C and H. So were that path's intermediates, and the reactants' complex and the deepest one where the potential binds them by over 34 kJ/mol, in one whole spin. That functional also gave the harmonic vibrations (by finite differences), the dipoles, the Mayer bond orders and the Hirshfeld charges, whose free atoms are spherical, spin-restricted Hartree–Fock ones.", "energies": "Single points on those structures in def2-TZVPD, with no counterpoise correction. ωB97M-V is the main method, and each molecule has the spin that is lowest in it. Open shells are unrestricted, and so is a singlet saddle, pair's complex or molecule with a partly filled d shell, where ωB97X-D3(BJ) finds that lower. Those states were tested for stability only in that functional, from which the others start. The d⁰ molecules of Cr, Ru and Os were tested too, unless a doubt says otherwise, but are taken as open shells only where all four functionals prefer that by 8 kJ/mol or more, since exact exchange favours it. Other singlet molecules are restricted and untested. r²SCAN has no exact exchange, and usually puts barriers too low. Spin–orbit coupling is left out, but for the levels of free O, OH and halogen atoms, which are from separate first-order PBE0 runs in our DFT code.", "CCSD(T)": "On restricted Hartree–Fock orbitals with a frozen core, in def2-TZVPP, plus MP2's change on going to def2-QZVPP. It isn't extrapolated to a complete basis. Transition metals' outer s and p shells, and the d shells of Ga to Br and In to I, are correlated in these valence bases with no counterpoise correction, which overbinds their saddles and complexes (by up to 26 kJ/mol, or 39%, in a few tests in MP2).", "thermal_terms": "Ideal gases at 1 bar, of rigid rotors with unscaled harmonic vibrations, each in one conformer. The entropy of modes under about 100 cm⁻¹ is damped by Grimme's formula. All the methods share these terms.", "rates": "Transition-state theory from the free reactants over each saddle, with Eckart's tunnelling. That is in series with their meeting, as hard spheres 5 Å across, and with the products' parting, by detailed balance with such a meeting (or for a single product, with its falling apart at kT/h). They're forward rates, in the limit of high pressure, with any complex in a steady state. An error of 10 kJ/mol changes one eightfold at 300 °C. The shared entropies' error can be tenfold too, and isn't in the spread."}, "known_errors": ["Against measurements on small molecules, ωB97M-V missed three of our five marks. Its reaction enthalpies are off by 7 kJ/mol on average (8%) in 27 cases with no transition metal, which passed, and by 20 (24%) in 14 with one, which missed. Its 16 rates of abstraction are off threefold on average, which passed. Its 12 other rates are off twentyfold, and their changes between like cases by 106%, which missed. The worst are its only two of transition metals: Ti(NMe2)4 with NH3 is ten million times too slow, for no known reason, and Fe(CO)4 with H2, which changes spin, 20,000 times too fast. Its 20 activation energies are off by 7 kJ/mol (42%), which missed. In that order CCSD(T), which lacks that Ti case, is off by 6%, 16%, elevenfold, eightfold and 21%. Four more cases have no calculated rate. Nearly all the rates are of silanes and germanes, and none is of Mo, W, Ru, Rh or Ir, nor of an exchange between centres, a silylation, an addition to an oxo or a transfer of O.", "In 47 random cases with a rate, most of them small, a separate search from other random starts gave one over ten times higher in 1 (2%), by 300,000 times, and over ten times lower in 2.", "DFT refines only the potential's lowest saddle for a stage, unless that fails. "], "molecules": {"ZrF4": {"spin": "singlet", "reacting_bonds": ["Zr–F 1.90 Å, order 0.92"], "charges_e": ["Zr +1.06"], "dipole_D": 0.01, "symmetry_number": 12}, "SiH2": {"spin": "singlet", "dipole_D": 0.27, "symmetry_number": 2}, "Zr(SiH2F)F3": {"spin": "singlet", "reacting_bonds": ["Zr–Si 2.74 Å, order 0.92", "Si–F 1.62 Å, order 1.04"], "charges_e": ["Zr +0.89", "Si +0.24"], "dipole_D": 1.52, "symmetry_number": 1}}, "the_parted_bond_in_the_product": "Zr–F 3.59 Å, order 0.03", "reaction_enthalpy_at_298_K_kJ_mol": {"ωB97M-V": -106.4, "PW6B95-D3(BJ)": -120.4, "PBE0-D3(BJ)": -128.9, "r²SCAN-D4": -129.4, "CCSD(T)": -109.2, "range": "23.0 kJ/mol, 19% of their mean size", "signs": "agree"}, "of_which_zero_point_kJ_mol": 15.5, "reaction_entropy_at_298_K_J_mol_K": -127.3, "ωB97M-V_reaction_free_energy_at_1_bar_kJ_mol": {"100 °C": -58.0, "200 °C": -44.1, "300 °C": -30.1, "400 °C": -16.1}, "paths": [{"whole_spin": "singlet", "tries": 64, "path": "The lowest found. A lower one may exist.", "stages": [{"no_barrier": "On the potential the free reactants can fall together into an intermediate with both the old and the new bonds with no barrier. ωB97X-D3(BJ) single points at 26 places on that approach, from +0 to -149 kJ/mol over those molecules in their lowest spins, show none over 4 kJ/mol, though one between two of them wouldn't show, and that functional and basis tend to bind more than ωB97M-V does."}, {"saddle_between": "an intermediate with both the old and the new bonds and the product, by descents in DFT", "imaginary_mode_cm-1": "100i", "enthalpy_over_the_free_reactants_at_298_K_kJ_mol": {"ωB97M-V": -99.3, "PW6B95-D3(BJ)": -112.4, "PBE0-D3(BJ)": -118.4, "r²SCAN-D4": -122.9, "CCSD(T)": -99.2, "range": "23.7 kJ/mol, 21% of their mean size", "signs": "agree"}, "of_which_zero_point_kJ_mol": 14.7, "entropy_at_298_K_J_mol_K": -144.4, "parting": ["Zr–F 2.79 Å, order 0.09"], "forming": ["Zr–Si 2.67 Å, order 0.89", "Si–F 1.66 Å, order 0.92"], "charge_on_the_first_reactants_atoms_e": -0.1, "structure_Å": "Zr 0.00 0.00 0.00; F 1.22 -1.43 0.26; F -0.55 2.73 -0.07; F -0.60 -0.01 -1.80; F -1.34 -0.07 1.34; Si 1.05 2.44 0.30; H 1.32 3.09 1.60; H 1.87 3.14 -0.73"}], "lowest_complexes_found": [{"what": "an intermediate with both the old and the new bonds", "enthalpy_over_the_free_reactants_at_298_K_kJ_mol": {"ωB97M-V": -103.0, "PW6B95-D3(BJ)": -115.6, "PBE0-D3(BJ)": -118.4, "r²SCAN-D4": -125.7, "range": "22.7 kJ/mol, 20% of their mean size", "signs": "agree"}, "entropy_at_298_K_J_mol_K": -135.7, "parting": ["Zr–F 2.35 Å, order 0.23"], "forming": ["Zr–Si 2.64 Å, order 0.82", "Si–F 1.72 Å, order 0.78"], "charge_on_the_first_reactants_atoms_e": -0.11}]}], "rates": {"°C": [100, 200, 300, 400], "log10_rate_constant_cm3_per_molecule_and_s": {"ωB97M-V": [-9.4, -9.3, -9.3, -9.2], "PW6B95-D3(BJ)": [-9.4, -9.3, -9.3, -9.2], "PBE0-D3(BJ)": [-9.4, -9.3, -9.3, -9.2], "r²SCAN-D4": [-9.4, -9.3, -9.3, -9.2], "CCSD(T)": [-9.4, -9.3, -9.3, -9.2], "range": [0.0, 0.0, 0.0, 0.0]}, "ωB97M-V_log10_chance_per_collision": [0.0, 0.0, 0.0, 0.0], "ωB97M-V_limited_at_300_°C_by": "the reactants' meeting, so this is only a ceiling, and the need to line up can make the real rate far lower", "ωB97M-V_tunnelling_factor_at_the_highest_saddle": [1.0, 1.0, 1.0, 1.0]}, "doubts": ["A single product has to lose its energy in collisions, so at a reactor's low pressure the rate can be far lower, or the product may fall apart in another way.", "Some of these results are doubtful; see the notes after them."], "notes_on_the_results": {"doubts": ["Its highest saddle lies below the free reactants in electronic energy, where transition-state theory overstates the rate."]}, "run_times": ["search over shapes, conformers and spins, with the learned potential OrbMol-v2, 3 runs (3 to 8 atoms): 13 to 24 s each on 4 vCPUs (AMD EPYC, Intel Xeon).", "ωB97X-D3(BJ) relaxations and vibrations, and single points in four functionals, in PySCF, 2 runs (5 to 8 atoms): 78 to 310 s each on 8 vCPUs (AMD EPYC).", "ωB97X-D3(BJ) relaxations and vibrations, and single points in four functionals, in PySCF (3 atoms): 13 s on 4 vCPUs (AMD EPYC).", "search for a reaction's path, with the learned potential OrbMol-v2 (8 atoms): 122 s on 16 vCPUs (AMD EPYC).", "ωB97X-D3(BJ) single points along a path, in PySCF (8 atoms): 158 s on 8 vCPUs (AMD EPYC).", "ωB97X-D3(BJ) saddle search and vibrations, and single points in four functionals, in PySCF (8 atoms): 507 s on 8 vCPUs (AMD EPYC).", "ωB97X-D3(BJ) relaxation of a complex, its vibrations, and single points in four functionals, in PySCF (8 atoms): 361 s on 8 vCPUs (AMD EPYC).", "CCSD(T) in a triple-zeta basis, and MP2 in that and a quadruple-zeta one, in PySCF, 2 runs (8 atoms): 416 to 680 s each on 16 vCPUs (AMD EPYC).", "CCSD(T) in a triple-zeta basis, and MP2 in that and a quadruple-zeta one, in PySCF (5 atoms): 151 s on 8 vCPUs (AMD EPYC).", "CCSD(T) in a triple-zeta basis, and MP2 in that and a quadruple-zeta one, in PySCF (3 atoms): 7 s on 4 vCPUs (AMD EPYC)."]}